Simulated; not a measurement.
{"formula": "K3NaHf2O6", "space_group": "C2/m", "property": "effective masses", "method": {"name": "r²SCAN without spin–orbit coupling or phonons, as the bare bands' conductivity masses, averaged over each edge's carriers at 300 K", "program": "The DFT code and BoltzTraP2 26.3.1", "known_error": "We have no test on bands as narrow as its holes', whose masses depend strongly on the functional, and whose real carriers often hop as small polarons, while in our tests the electrons' masses of 12 semiconductors were 8% off HSE06's."}, "notes": ["A carrier's mass is the harmonic mean over directions.", "The distance to the next band is the least at one k-point, among the states within 0.1 eV of the edge.", "Coordinates of k are in the reciprocal axes of the conventional cell.", "The remaining notes are on the crystal's structure and ground state.", "The gap in r²SCAN is typically 20 to 30% too narrow, by our tests."], "caution": "Some of these results are doubtful; see the notes after them.", "structure": {"cell": {"a": 5.687, "b": 9.85, "c": 6.431, "beta": 107.1}, "sites": [["K", "2a", 0, 0, 0], ["K", "4g", 0, 0.3439, 0], ["Na", "2d", 0, 0.5, 0.5], ["Hf", "4h", 0, 0.1671, 0.5], ["O", "4i", 0.1871, 0, 0.6826], ["O", "8j", 0.2493, 0.1884, 0.3136]], "relaxed_in": "r²SCAN", "starting_structure": "a guess, made by putting other elements into another crystal's structure, and relaxing or resizing it with learned potentials"}, "values": {"electron_mass_mₑ": 0.94, "electron_masses_by_direction_mₑ": {"at 3° from the normal to the bc plane": 0.88, "along b": 0.91, "at 3° from c": 1.1}, "electron_density_of_states_mass_mₑ": 2.0, "effective_density_of_conduction_states_at_300_K_per_cm3": 7.1e+19, "conduction_bottom_at": "zone-boundary point k = (0.5, 0.5, −0.5)", "distance_to_the_next_conduction_band_eV": 0.5, "hole_mass_mₑ": 3.8, "hole_masses_by_direction_mₑ": {"at 18° from [10−1]": 2.3, "along b": 4.9, "at 10° from [101]": 6.8}, "hole_density_of_states_mass_mₑ": 11, "effective_density_of_valence_states_at_300_K_per_cm3": 9.2e+20, "valence_top_at": "zone-boundary point k = (0, 1, 0)", "distance_to_the_next_valence_band_eV": 0.0}, "ground_state": {"method": "r²SCAN", "program": "dft", "energy_above_hull_meV_per_atom": 0, "magnetic_order": "none"}, "notes_on_the_results": {"notes": ["The conduction band comes within 0.02 eV of its bottom at the zone-boundary point k = (0, 1, 0) too.", "HSE06 puts the conduction bottom at Γ, so the electrons' masses may differ from these.", "With spin–orbit coupling the valence top is at Γ, so the holes' masses may differ from these."]}, "run_times": {"this_property": ["r²SCAN single point with band energies, 5 runs (12 atoms, 4×4×4 k-mesh): from 8 s (bands at 109 k-points) to 46 s (bands at 320 k-points) on 16 vCPUs (Intel Xeon), summing to 98 s.", "BoltzTraP2, band interpolation and Boltzmann transport (12 atoms, 7 bands, 630 irreducible k-points): 9 s on 4 vCPUs (AMD EPYC).", "Together these used 27 vCPU-minutes."]}}